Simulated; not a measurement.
{"property": "ideal tensile strength", "host": "Cu", "host_structure": "fcc", "load": "tension along [1 1 0]", "guest": "In on 1 of 16 Cu sites", "cell": "Cu15In", "series": ["The ideal strength of fcc Cu in tension along [1 1 0], with a guest on 1 of 16 Cu sites", "The ideal strength of fcc Cu in tension along [1 1 0], by its share of In on Cu sites"], "definition": "The crystal is stretched along [1 1 0], which is z, with its atoms and the other five stresses relaxed. The x axis is along [0 0 1]. The guests form an ordered, neutral superlattice, whether or not so much would dissolve. Its planes of guests can set the peak, so a random solution's strength may be quite different. The ideal strength is the first peak of the true stress against the engineering strain, along a path that keeps the cell's periodicity and the symmetry that the load leaves. It is an upper bound for a crystal with no defects, and real ones usually fail far below it.", "method": "r²SCAN, PBEsol and RPBE each relaxed the crystal and followed its own path, in VASP 6.6.1 (a patched build), in a cell of 16 atoms with 729 k-points and Methfessel–Paxton smearing of 0.5 eV. All values are from plane waves to 600 eV and the PAW datasets Cu_GW and In_d_GW. Stresses were corrected for the basis's Pulay stress. An optimiser of ours relaxed whatever the load's symmetry leaves free, until what was left should change the stress by about 1% or 0.02 GPa, though a point, even the peak, can be some 6% high where the crystal is about to give way. The highest point was then nudged, within that symmetry, and relaxed again more tightly. A fall of under 2% or 0.12 GPa isn't counted as a peak. The peak is the highest calculated point, so its strain can be off by half a step, and its stress can be about 2% low. The runs had no spin. With no load, the cell was also relaxed from a shake, which found nothing over 0.015 eV lower. The pure host's path, on its own usual k-mesh, was tested near its highest stress, and further back if it was unstable there. The test took the phonons by finite displacements (Phonopy), at the 32 wavevectors of a supercell of 32 atoms with 288 k-points, and long waves in every direction from the elastic constants under that stress. It misses instabilities at other wavevectors, and any that has healed by that strain. Wavevectors are in the conventional cell's reciprocal vectors. There is no spin–orbit coupling, zero-point motion or temperature.", "known_errors": "Values of this sort haven't been checked against measurements. In a sample of cases, a finer k-mesh with less smearing moved most peaks by under 1%, but several metals' by up to 7%. Where a curve pauses, the mesh can also decide whether that pause counts as the first peak, and so change the value severalfold. Single points in a second code, our DFT code, on the same structures gave most peak stresses within 2%, and all over 1 GPa within 6%. A metal's first slope is less certain than its peak. In tests of a metal with a guest, the finer mesh moved changes from the pure host of under 20% by up to 2 percentage points, so a smaller change means little.", "peak_stress_GPa": {"r2SCAN": 4.11, "PBEsol": 4.39, "RPBE": 3.51}, "agreement": "The methods span 0.88 GPa, or 22% of their mean size.", "strain_at_the_peak_percent": {"r2SCAN": 6.2, "PBEsol": 6.2, "RPBE": 6.2}, "how_the_path_ends": {"r2SCAN, PBEsol and RPBE": "The stress passes through a smooth peak."}, "earlier_instability": "Whether a distortion that the path forbids sets in earlier wasn't tested. In r²SCAN, in the pure host, no tested phonon or long wave is clearly unstable at a strain of 6.2%, where the stress is 98% of its highest.", "pure_host_peak_stress_on_the_same_k_points_GPa": {"r2SCAN": 5.43, "PBEsol": 5.67, "RPBE": 4.43}, "change_from_the_pure_host_percent": {"r2SCAN": -24.3, "PBEsol": -22.6, "RPBE": -20.9}, "agreement_on_the_change": "The methods agree on the sign. They span 3.4 percentage points, or 15% of their mean size.", "unstrained_crystal": {"space_group": "Im-3m (229)", "conventional_cell_to_which_the_indices_refer_as_a_mean_over_the_supercell": {"r2SCAN": {"a_ang": 3.636}, "PBEsol": {"a_ang": 3.624}, "RPBE": {"a_ang": 3.737}}, "volume_that_the_guest_adds_good_to_about_1_r2SCAN_ang3": 9.9, "structure_r2SCAN": {"cell_ang": [[3.636, 0.0, 5.143], [3.636, -5.143, 0.0], [3.636, 5.143, 0.0]], "atoms_ang": ["Cu 1.864 1.318 1.318", "Cu 3.636 2.571 2.571", "Cu 5.409 3.825 3.825", "Cu 1.864 -1.318 1.318", "Cu 3.636 0.000 2.507", "Cu 5.500 1.318 3.825", "Cu 3.636 2.507 0.000", "Cu 3.636 -2.571 2.571", "Cu 5.500 -1.318 3.825", "Cu 3.636 0.000 0.000", "Cu 5.409 1.318 1.318", "Cu 5.409 -3.825 3.825", "Cu 3.636 -2.507 0.000", "Cu 5.409 -1.318 1.318", "Cu 7.273 0.000 2.635", "In 0.000 0.000 0.000"]}}, "path_r2SCAN": {"columns": ["strain_percent", "stress_GPa", "energy_meV_per_atom", "volume_change_percent", "strain_along_x_percent", "strain_along_y_percent", "the_Cu–Cu_bond_that_stretches_most_ang"], "rows": ["0.0 | 0.04 | 0.0 | 0.0 | 0.0 | 0.0 | 2.507", "1.0 | 1.21 | 0.5 | 0.3 | -0.9 | 0.2 | 2.539", "2.5 | 2.63 | 2.7 | 0.6 | -2.3 | 0.4 | 2.586", "5.0 | 3.95 | 8.8 | 1.1 | -4.7 | 1.1 | 2.67", "6.2 | 4.11 | 12.5 | 1.2 | -6.2 | 1.5 | 2.713", "7.5 | 4.01 | 16.1 | 1.2 | -7.7 | 2.0 | 2.759", "10.0 | 2.85 | 22.4 | 1.0 | -11.5 | 3.8 | 2.85"]}, "path_PBEsol_strain_percent_and_stress_GPa": "0.0 -0.02; 1.0 1.27; 2.5 2.75; 5.0 4.09; 6.2 4.39; 6.8 4.31; 7.5 4.33; 10.0 3.31", "path_RPBE_strain_percent_and_stress_GPa": "0.0 0.0; 1.0 1.03; 2.5 2.13; 5.0 3.3; 6.2 3.51; 7.5 3.43; 10.0 2.83", "at_the_highest_stress_r2SCAN": {"space_group": "Fmmm (69)", "stresses_xx_yy_zz_yz_xz_xy_GPa_tension_positive": [-0.02, -0.02, 4.11, 0.0, 0.0, 0.0], "bonds_in_the_cell_with_their_lengths_unstrained_and_here_ang": ["2 Cu–Cu: 2.51 to 2.71", "4 Cu–Cu: 2.64 to 2.84", "4 Cu–Cu: 2.57 to 2.73", "4 Cu–Cu: 2.51 to 2.63", "2 Cu–In: 2.64 to 2.75", "2 Cu–Cu: 2.51 to 2.56", "4 Cu–Cu: 2.57 to 2.61", "8 more sets", "8 Cu–Cu: 2.57 to 2.54", "8 Cu–Cu: 2.51 to 2.46", "8 Cu–Cu: 2.64 to 2.58"], "structure": {"cell_ang": [[3.413, 0.0, 5.464], [3.413, -5.219, 0.0], [3.413, 5.219, 0.0]], "atoms_ang": ["Cu 1.761 1.339 1.418", "Cu 3.413 2.610 2.732", "Cu 5.064 3.880 4.047", "Cu 1.761 -1.339 1.418", "Cu 3.413 0.000 2.713", "Cu 5.174 1.339 4.047", "Cu 3.413 2.565 0.000", "Cu 3.413 -2.610 2.732", "Cu 5.174 -1.339 4.047", "Cu 3.413 0.000 0.000", "Cu 5.064 1.339 1.418", "Cu 5.064 -3.880 4.047", "Cu 3.413 -2.565 0.000", "Cu 5.064 -1.339 1.418", "Cu 6.825 0.000 2.751", "In 0.000 0.000 0.000"]}}, "run_times": ["r²SCAN relaxation of the crystal, in VASP, 2 runs (1 atoms): 19 to 227 s each on 16 vCPUs (AMD EPYC).", "r²SCAN relaxations of the crystal with its guest, in VASP (16 atoms): 2,159 s on 32 vCPUs (AMD EPYC).", "r²SCAN relaxations along the path, in VASP, 4 runs (16 atoms): 1,719 to 1,877 s each on 32 vCPUs (AMD EPYC, Intel Xeon).", "r²SCAN relaxations along the path, in VASP, 3 runs (1 atoms): 494 to 1,448 s each on 16 vCPUs (AMD EPYC).", "r²SCAN phonons and stiffness of the unstrained crystal, in VASP (32 atoms): 7,975 s on 32 vCPUs (AMD EPYC).", "r²SCAN phonons and stiffness of the strained crystal, in VASP (32 atoms): 3,327 s on 32 vCPUs (AMD EPYC).", "PBEsol relaxation of the crystal, in VASP (16 atoms): 272 s on 32 vCPUs (AMD EPYC).", "PBEsol relaxations along the path, in VASP, 5 runs (16 atoms): 1,400 to 2,032 s each on 32 vCPUs (AMD EPYC, Intel Xeon).", "PBEsol relaxation of the crystal, in VASP (1 atoms): 31 s on 16 vCPUs (AMD EPYC).", "PBEsol relaxations along the path, in VASP (1 atoms): 369 s on 16 vCPUs (AMD EPYC).", "RPBE relaxation of the crystal, in VASP (16 atoms): 382 s on 32 vCPUs (Intel Xeon).", "RPBE relaxations along the path, in VASP, 4 runs (16 atoms): 1,548 to 1,979 s each on 32 vCPUs (AMD EPYC, Intel Xeon).", "RPBE relaxation of the crystal, in VASP (1 atoms): 19 s on 16 vCPUs (AMD EPYC).", "RPBE relaxations along the path, in VASP (1 atoms): 271 s on 16 vCPUs (AMD EPYC)."]}